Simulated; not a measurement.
{"property": "local vibrational modes of a defect", "host": "quartz-type GeO₂", "formula": "GeO2", "defect": "Al on a site of Ge paired with N on a site of O", "symbol": "Al_Ge–N_O", "charge": "+1", "space_group_of_the_host": "P3_121", "series": ["Local modes of N on a site of O paired with another defect, in quartz-type GeO₂", "Local modes of Al_Ge–N_O in quartz-type GeO₂, by charge", "Local modes of Al_Ge–N_O(+1) across hosts"], "method": "Every value is calculated by DFT, and not measured, in the plane-wave PAW program VASP 6.6.1, and is in the meta-GGA r²SCAN unless it's under another method's name. The cell has 72 sites, on the lattice of r²SCAN in our DFT code, with one mean-value k-point, a cutoff of 500 eV and the PAW files Al, Ge_d, N_GW_new and O_GW_new. Its charge has a uniform background, and its forces no correction for that. Each run began with a rough one in PBEsol, from neutral atoms, whose mismatch in charge can set off a BRMIX warning there. The form and spin that it starts from were the lowest at this charge in HSE06, in a search of many sites, shapes and spins in our DFT code, on an earlier build, in which this charge is stable for some Fermi levels. That leaves out states whose carrier spreads into the host's bands. Such a search misses a lower form in about 4% of cases. r²SCAN relaxed that start, and moved the light atom (N#1) by ±0.02 Å along three axes. The other force constants began as the perfect supercell's in r²SCAN, with guessed springs for new bonds. Those that a local mode needs were then calculated, by further moves along it, until at least 95% of it lay along calculated moves. That analysis is by our own code. To compare methods, the screened hybrid HSE06 and the GGAs PBEsol and RPBE were each set to relax the defect in that cell, and to move it there along the highest of those modes, up to three (only the highest of a degenerate set), allowing for a small change in their shape. All keep that one lattice. Each method's own would change its values. There is no dispersion term, spin–orbit coupling, temperature or zero-point expansion of the lattice.", "lab_check": "For modes of heavier atoms, r²SCAN passed a check against 45 measured lines in semiconductors, with none in an oxide. It found no mode for one. Its harmonic values of the rest were 2.0% off on average and 9% at worst, and its changes between defects in one host were 8% off, with the right sign in 269 of the 270 that were over 3%. HSE06 was about 2% off, and PBEsol and RPBE 3 to 4% too low. Over both H and heavier atoms, 45 isotope shifts were 4.6% off. Most of the measured lines were read in abstracts, reviews and tables, and no mode in a gap of the host's bands was among them.", "known_error": "In 95 defects in oxides, nitrides and other crystals with wide gaps, a cell of about twice this size changed local modes by 0.5% on average and 2.6% at most, but for one that relaxed otherwise. A 2×2×2 k-mesh changed those of about 120 defects by 0.2% on average and 3% at most. Harder PAW files at 950 eV changed 115 defects' modes by 0.5% on average and 7% at most. Moving every atom changed three defects' by at most 0.2%. A mode near a band's edge can count as local in one cell and not in another, and one can be missed if it's weakly localised, above all in a gap, or if it lies mostly on a displaced neighbour. Under 1,000 cm⁻¹ HSE06's values, which come from its forces, are now and then rough. ", "definitions": "A local mode here lies outside the perfect crystal's phonon bands (over 1% above their top, or in a gap and 2.5% clear of them), and has at least 30% of its kinetic energy on the light atoms and their neighbours. The defect's other atoms may have modes of their own, which are given apart, and only where they were calculated and lie over 2% above the bands. The point group is that of the atoms within about 3 Å of the defect, to 0.05 Å. Modes that it makes degenerate are given as one, at their mean, since the cell's shape and its k-points can split them, and can lower the point group too. Wavenumbers are harmonic unless they're called anharmonic, and are for each element's commonest isotope. Whether a mode shows in infrared absorption or Raman scattering isn't calculated. A light atom's force constants and own wavenumbers are with every other atom held, along its three principal axes, and aren't lines of a spectrum. Its quartiles are those of the wavenumbers among which its kinetic energy along that axis is shared once all atoms move. Inside the host's bands these are rough, since they rest mostly on the perfect crystal's force constants, and are no sharp lines. A small v is a vacancy.", "notes": ["The perfect host's force constants were calculated with the PAW file Ge_d_GW in place of Ge_d."], "structure_in_r²SCAN": {"shape": "One O lies between the sites, with 1 N at 1.34 Å and 1 Ge at 1.90 Å. One Al lies between the sites, with 3 O at 1.69 to 1.92 Å and 1 N at 1.98 Å. One N lies 0.65 Å from a 2-fold site of O, with 1 O at 1.34 Å, 1 Ge at 1.93 Å and 1 Al at 1.98 Å. A 4-fold site of Ge is empty, 1.23 Å from the O, 1.47 Å from the Al and 1.22 Å from the N. A 2-fold site of O is empty, 1.02 Å from the O, 3.19 Å from the Al and 2.32 Å from the N. The two empty sites are 1.75 Å apart.", "point_group": "C1", "atoms_Å": {"N#1": "0.000 0.000 0.000", "O#2": "-0.590 -0.646 1.010", "Ge#3": "1.249 -0.543 -1.370", "Al#4": "-1.372 1.265 -0.665", "O#5": "0.967 0.868 -2.429", "O#6": "-2.181 -0.070 -1.356"}, "largest_force_left_eV/Å": 0.009}, "electrons_in_r²SCAN": {"net_spin_μB": 1, "moments_in_the_atoms'_spheres_μB": {"N#1": 0.51, "O#2": 0.25}, "least_gap_within_one_spin_at_the_k_point_eV": 2.69, "energies_of_other_net_spins_above_it_unrelaxed_eV": {"3 μB": 4.02}}, "top_of_the_host's_phonon_bands_in_r²SCAN": "985 cm⁻¹, from the force constants of a perfect cell of 126 sites. Those lack the long-range field of the longest longitudinal optical waves, which may lie higher, or in a gap. Without that field a gap among the optical bands can also close, and a mode in it then isn't listed.", "local_modes": [{"r²SCAN_wavenumber_cm⁻¹": 1166, "degeneracy": 1, "lies": "18% above the host's phonon bands", "motion": "It mainly stretches O#2–N#1.", "shares_of_its_kinetic_energy": {"N#1": 0.57, "O#2": 0.41}, "moves_for_a_longest_of_1": {"N#1": "0.44 0.45 -0.78", "O#2": "-0.31 -0.42 0.61"}, "changes_of_bonds_with_those_moves": {"N#1–O#2": 1.8, "N#1–Ge#3": -0.74, "N#1–Al#4": -0.26}, "direction_of_N#1's_move": "39° from the c axis", "isotopes_in_r²SCAN": [{"change": "¹⁵N in place of ¹⁴N at N#1", "wavenumber_cm⁻¹": 1144, "shift_cm⁻¹": -22.2}, {"change": "¹⁸O in place of ¹⁶O at O#2", "wavenumber_cm⁻¹": 1139, "shift_cm⁻¹": -27.0}], "by_method_cm⁻¹": {"r²SCAN": 1166, "HSE06": 1263, "PBEsol": 1186, "RPBE": 1129}, "methods'_range_as_%_of_their_mean": 11.3}, {"r²SCAN_wavenumber_cm⁻¹": 701, "degeneracy": 1, "lies": "in the gap between the host's phonon bands, from 613 to 855 cm⁻¹", "shares_of_its_kinetic_energy": {"N#1": 0.75, "O#2": 0.12, "Al#4": 0.07, "Ge#3": 0.02}, "moves_for_a_longest_of_1": {"N#1": "0.72 -0.69 -0.09", "O#2": "-0.23 0.29 -0.02", "Ge#3": "-0.05 0.05 0.03", "Al#4": "-0.16 0.15 0.01", "O#6": "0.10 -0.01 -0.01"}, "changes_of_bonds_with_those_moves": {"N#1–Ge#3": -0.79, "N#1–Al#4": 1.11}, "direction_of_N#1's_move": "85° from the c axis", "isotopes_in_r²SCAN": [{"change": "¹⁵N in place of ¹⁴N at N#1", "wavenumber_cm⁻¹": 683, "shift_cm⁻¹": -17.9}], "by_method_cm⁻¹": {"r²SCAN": 701, "HSE06": 713, "PBEsol": 686, "RPBE": 687}, "methods'_range_as_%_of_their_mean": 3.8}, {"r²SCAN_wavenumber_cm⁻¹": 418, "degeneracy": 1, "lies": "in the gap between the host's phonon bands, from 330 to 444 cm⁻¹", "shares_of_its_kinetic_energy": {"N#1": 0.25, "O#2": 0.22, "Al#4": 0.16, "Ge#3": 0.07, "O#5": 0.05}, "moves_for_a_longest_of_1": {"N#1": "0.01 0.55 0.84", "O#2": "-0.74 0.22 0.42", "Ge#3": "0.12 -0.05 -0.18", "Al#4": "-0.38 0.33 -0.28", "O#5": "-0.40 0.14 -0.03", "O#6": "-0.01 -0.05 0.09"}, "changes_of_bonds_with_those_moves": {"N#1–O#2": 0.18, "N#1–Ge#3": 0.96, "N#1–Al#4": 0.51}, "direction_of_N#1's_move": "33° from the c axis", "isotopes_in_r²SCAN": [{"change": "¹⁵N in place of ¹⁴N at N#1", "wavenumber_cm⁻¹": 415, "shift_cm⁻¹": -3.4}], "by_method_cm⁻¹": {"r²SCAN": 418, "HSE06": 425, "PBEsol": 405, "RPBE": 405}, "methods'_range_as_%_of_their_mean": 4.9}, {"r²SCAN_wavenumber_cm⁻¹": 370, "degeneracy": 1, "lies": "in the gap between the host's phonon bands, from 330 to 444 cm⁻¹", "shares_of_its_kinetic_energy": {"N#1": 0.33, "O#2": 0.16, "Al#4": 0.08, "O#5": 0.07, "O#6": 0.06, "Ge#3": 0.04}, "moves_for_a_longest_of_1": {"N#1": "-0.66 -0.73 -0.17", "O#2": "-0.18 0.01 0.62", "Ge#3": "0.12 0.07 0.01", "Al#4": "0.30 0.13 -0.10", "O#5": "-0.23 -0.18 -0.30", "O#6": "-0.13 0.23 0.31"}, "changes_of_bonds_with_those_moves": {"N#1–Ge#3": 0.16, "N#1–Al#4": -0.14}, "direction_of_N#1's_move": "80° from the c axis", "isotopes_in_r²SCAN": [{"change": "¹⁵N in place of ¹⁴N at N#1", "wavenumber_cm⁻¹": 366, "shift_cm⁻¹": -3.3}, {"change": "¹⁸O in place of ¹⁶O at O#2", "wavenumber_cm⁻¹": 368, "shift_cm⁻¹": -1.3}]}, {"r²SCAN_wavenumber_cm⁻¹": 367, "degeneracy": 1, "lies": "in the gap between the host's phonon bands, from 330 to 444 cm⁻¹", "shares_of_its_kinetic_energy": {"Al#4": 0.28, "N#1": 0.2, "O#2": 0.12, "O#6": 0.03}, "moves_for_a_longest_of_1": {"N#1": "0.35 -0.11 0.93", "O#2": "-0.38 -0.14 0.60", "Ge#3": "0.02 0.03 -0.10", "Al#4": "0.41 -0.54 0.52", "O#5": "-0.20 -0.10 -0.17", "O#6": "0.06 0.07 -0.34"}, "changes_of_bonds_with_those_moves": {"N#1–Ge#3": 0.48, "N#1–Al#4": -0.17}, "direction_of_N#1's_move": "22° from the c axis", "isotopes_in_r²SCAN": [{"change": "¹⁵N in place of ¹⁴N at N#1", "wavenumber_cm⁻¹": 364, "shift_cm⁻¹": -3.2}]}], "modes_above_the_bands_on_the_defect's_other_atoms": [{"r²SCAN_wavenumber_cm⁻¹": 1041, "atom_with_the_largest_share": "O (67%), 2.9 Å from the nearest light atom, with Al at 1.69 Å and Ge at 1.72 Å"}], "light_atoms_in_r²SCAN": [{"atom": "N#1", "neighbours_Å": {"O#2": 1.336, "Ge#3": 1.931, "Al#4": 1.981}, "principal_axes": [{"axis": "-0.45 -0.42 0.79", "force_constant_eV/Å²": 43.4, "own_wavenumber_cm⁻¹": 918, "quartiles_cm⁻¹": [370, 1170, 1170]}, {"axis": "-0.69 0.73 -0.01", "force_constant_eV/Å²": 21.4, "own_wavenumber_cm⁻¹": 645, "quartiles_cm⁻¹": [700, 700, 700]}, {"axis": "0.57 0.55 0.61", "force_constant_eV/Å²": 6.86, "own_wavenumber_cm⁻¹": 365, "quartiles_cm⁻¹": [320, 370, 420]}]}], "bonds_by_method_Å": {"N#1–O#2": {"r²SCAN": 1.336, "HSE06": 1.32, "PBEsol": 1.326, "RPBE": 1.342}}, "host_crystal": {"primitive_cell_Å": ["4.9873 0.0000 0.0000", "-2.4936 4.3191 0.0000", "0.0000 0.0000 5.6746"], "supercell_matrices": {"72 sites": [[-1, -2, -1], [1, 2, -1], [2, 0, 1]]}}, "run_times": ["r²SCAN relaxation, force constants and local modes, in VASP, in the small cell (72 atoms): 17,144 s on 16 vCPUs (AMD EPYC).", "HSE06 relaxation and displacements, in VASP, in the small cell (72 atoms): 8,568 s on 32 vCPUs (Intel Xeon).", "PBEsol relaxation and displacements, in VASP, in the small cell (72 atoms): 1,369 s on 16 vCPUs (AMD EPYC).", "RPBE relaxation and displacements, in VASP, in the small cell (72 atoms): 1,633 s on 16 vCPUs (AMD EPYC).", "r²SCAN single point at another spin, in VASP, in the small cell (72 atoms): 275 s on 16 vCPUs (AMD EPYC)."]}